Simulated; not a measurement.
{"formula": "Sr2SnTe2S2", "space_group": "P2_1/m", "property": "orbital make-up of the electronic states", "method": {"name": "r²SCAN+rVV10, with Löwdin's projections of the states", "program": "our DFT code", "known_error": "In our tests on 61 crystals, our DFT code and VASP agreed within 0.05 eV on a centre and 1 point on a share nine times in ten, but another choice of orbitals often changes a share by 10 to 60% of itself, and typically moves a centre by 0.1 eV, or by 0.3 for an early metal's d and 0.7 for a metal's p."}, "notes": ["Our DFT code projects the states on free atoms' orbitals, made orthogonal by Löwdin's method, and our own script averages over energy, so counts and shares are approximate.", "A shell's centre is the mean energy of the middle 80% of its filled states, over all its element's atoms, and its marks are the means around their 10% and 90% points. Its count includes its share of the bonds, so a formally empty shell has one too.", "Energies are from the valence-band top, and states are counted down to −17 eV. A shell may have gaps between its marks, so its centre is a mean and needn't be a level. Weight in a distant band can pull a mark far out, and the centre too.", "The shares of the highest filled and the lowest empty state are means over any states that are degenerate with them. Those within 0.3 eV can differ, since a flatter band nearby can outweigh that state.", "The rest of the states lies in shells that aren't named, such as most elements' outer s, or in no orbital, as between the atoms. Most metals' empty p shells aren't projected on, so their neighbours' counts and shares take in part of that weight.", "The empty d shell of Sr is projected on for the shares, and not for the counts.", "The d shell of Sr is wide enough to take in part of the neighbours' states, so its weight in the filled states can be too high.", "These states are calculated without spin–orbit coupling, which would split Sn 5p and Te 5p.", "The remaining notes are on the crystal's structure and ground state.", "Without spin–orbit coupling, a narrow gap in r²SCAN+rVV10 of a compound of Sb, Te, Hg or Tl can be too wide as well as too narrow."], "caution": "The crystal's structure or ground state is in some doubt; see the notes after the results.", "values": {"filled_shells": {"Sn 5s": {"electrons_per_atom": 1.3, "centre_eV": -8.69, "lower_mark_eV": -13.5, "upper_mark_eV": -6.0}, "Sn 5p": {"electrons_per_atom": 2.3, "centre_eV": null, "lower_mark_eV": null, "upper_mark_eV": -2.5}, "Te 5s": {"electrons_per_atom": 1.8, "centre_eV": -10.69, "lower_mark_eV": -11.3, "upper_mark_eV": -7.0}, "Te 5p": {"electrons_per_atom": 4.8, "centre_eV": -1.98, "lower_mark_eV": -4.5, "upper_mark_eV": -0.8}, "S 3p": {"electrons_per_atom": 5.0, "centre_eV": -2.93, "lower_mark_eV": -4.7, "upper_mark_eV": -1.6}}, "shares_within_0.3_eV_of_the_valence_band_top_percent": {"Te 5p": 83, "S 3p": 10, "Sr 4d": 3, "Sn 5p": 1, "the rest": 2}, "shares_within_0.3_eV_of_the_conduction_band_bottom_percent": {"Te 5p": 33, "Sn 5s": 26, "Sr 4d": 12, "S 3p": 9, "Sn 5p": 8, "Te 5s": 3, "the rest": 8}, "shares_of_the_highest_filled_state_percent": {"Te 5p": 85, "S 3p": 11, "Sr 4d": 2, "the rest": 1}, "shares_of_the_lowest_empty_state_percent": {"Te 5p": 30, "Sn 5s": 26, "Sr 4d": 14, "Sn 5p": 9, "S 3p": 9, "Te 5s": 4, "the rest": 8}}, "structure": {"cell": {"a": 7.359, "b": 6.994, "c": 8.563, "beta": 106.45}, "sites": [["Sr", "2e", 0.2117, 0.25, 0.0574], ["Sr", "2e", 0.1758, 0.25, 0.5411], ["Sn", "2e", 0.7519, 0.25, 0.1825], ["Te", "2e", 0.5975, 0.25, 0.4313], ["Te", "2e", 0.5726, 0.25, 0.8619], ["S", "4f", 0.012, 0.4976, 0.7614]], "relaxed_in": "r²SCAN+rVV10", "starting_structure": "a guess, made by putting other elements into a known structure and scaling its cell"}, "ground_state": {"method": "r²SCAN+rVV10", "program": "our DFT code", "energy_above_hull_meV_per_atom": 85, "magnetic_order": "none"}, "notes_on_the_results": {"notes": ["Part of Sn 5p lies far down, among the s bands, which pull its lower mark down to −12.1 eV, and can pull its centre too, which comes out at −5.52 eV, so neither is given as a value.", "The remaining notes are on the crystal's structure and ground state.", "The crystal's relaxation moved far from the starting structure."]}, "run_times": {"this_property": ["Our DFT code, r²SCAN+rVV10 single point with density of states, 2 runs (14 atoms, 80 k-points, 448-point k-mesh for the density of states): 50 to 52 s each on 16 vCPUs (AMD EPYC).", "Of these, the runs added for the analysis of the shells (methods run: r²SCAN+rVV10) used 14 vCPU-minutes.", "Of these, the runs added for the analysis of the band edges (methods run: r²SCAN+rVV10) used 13 vCPU-minutes.", "A calculation may also rest on runs that weren't added for it."]}}